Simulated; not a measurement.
{"reaction": "HfCpCl3 + Si(OH)(OSiH3)3 → HfCp(OH)Cl2 + SiCl(OSiH3)3", "site": "Si(OH)(OSiH3)3 stands for a lone silanol. The surface is silica.", "what": "Exchange. It breaks Hf–Cl and Si–O, and makes Hf–O and Si–Cl.", "abbreviations": {"Cp": "cyclopentadienyl, C5H5"}, "about": "In area-selective deposition, unwanted growth often starts at a few sites or flaws of the surface that should stay bare. This is one first reaction at such a site, of a precursor, a fragment of one, an inhibitor, a co-reactant or a by-product. The second reactant is a small molecule that stands for one site of a surface, and its other groups only cap the bonds that would go on into the solid. It's free in the gas, so it lacks the solid's stiffness, crowding and neighbouring sites, and a cap that bends round and binds can set a value or a trend. Each molecule is taken as a monomer, though some dimerise, as many of Al's do. The entropies and rates are those of two free molecules, so they don't give a chance of sticking to a surface. The reaction was listed by rule, so the same pair may react faster in another way, and its molecules may never have been made. A complex may be held by a cap, and needn't be the lowest. Formulas show which atoms were joined at the start, and no multiple bonds.", "method": {"program": "PySCF 2.15.1, in Gaussian basis sets with density fitting. Elements beyond Kr have scalar-relativistic core potentials, and lighter ones no relativity.", "search": "The learned potential OrbMol-v2 searched each molecule's shapes, conformers and spins. It sought the path from random guesses with the bonds half made, and by drawing the free molecules together, and followed each saddle down on both sides. Isomers of one complex are taken to interconvert freely.", "structures": "The lowest few forms of each molecule and the lowest path's saddles were relaxed in ωB97X-D3(BJ), in def2-TZVP with def2-SVP on C and H. So were that path's intermediates, and the reactants' complex and the deepest one where the potential binds them by over 34 kJ/mol, in one whole spin. That functional also gave the harmonic vibrations (by finite differences), the dipoles, the Mayer bond orders and the Hirshfeld charges, whose free atoms are spherical, spin-restricted Hartree–Fock ones.", "energies": "Single points on those structures in def2-TZVPD, with no counterpoise correction. ωB97M-V is the main method, and each molecule has the spin that is lowest in it. Open shells are unrestricted, and so is a singlet saddle, pair's complex or molecule with a partly filled d shell, where ωB97X-D3(BJ) finds that lower. Those states were tested for stability only in that functional, from which the others start. The d⁰ molecules of Cr, Ru and Os were tested too, unless a doubt says otherwise, but are taken as open shells only where all four functionals prefer that by 8 kJ/mol or more, since exact exchange favours it. Other singlet molecules are restricted and untested. r²SCAN has no exact exchange, and usually puts barriers too low. Spin–orbit coupling is left out, but for the levels of free O, OH and halogen atoms, which are from separate first-order PBE0 runs in our DFT code.", "CCSD(T)": "On restricted Hartree–Fock orbitals with a frozen core, in def2-TZVPP, plus MP2's change on going to def2-QZVPP. It isn't extrapolated to a complete basis. Transition metals' outer s and p shells, and the d shells of Ga to Br and In to I, are correlated in these valence bases with no counterpoise correction, which overbinds their saddles and complexes (by up to 26 kJ/mol, or 39%, in a few tests in MP2).", "thermal_terms": "Ideal gases at 1 bar, of rigid rotors with unscaled harmonic vibrations, each in one conformer. The entropy of modes under about 100 cm⁻¹ is damped by Grimme's formula. All the methods share these terms.", "rates": "Transition-state theory from the free reactants over each saddle, with Eckart's tunnelling. That is in series with their meeting, as hard spheres 5 Å across, and with the products' parting, by detailed balance with such a meeting (or for a single product, with its falling apart at kT/h). They're forward rates, in the limit of high pressure, with any complex in a steady state. An error of 10 kJ/mol changes one eightfold at 300 °C. The shared entropies' error can be tenfold too, and isn't in the spread."}, "known_errors": ["Against measurements on small molecules, ωB97M-V missed three of our five marks. Its reaction enthalpies are off by 7 kJ/mol on average (8%) in 27 cases with no transition metal, which passed, and by 20 (24%) in 14 with one, which missed. Its 16 rates of abstraction are off threefold on average, which passed. Its 12 other rates are off twentyfold, and their changes between like cases by 106%, which missed. The worst are its only two of transition metals: Ti(NMe2)4 with NH3 is ten million times too slow, for no known reason, and Fe(CO)4 with H2, which changes spin, 20,000 times too fast. Its 20 activation energies are off by 7 kJ/mol (42%), which missed. In that order CCSD(T), which lacks that Ti case, is off by 6%, 16%, elevenfold, eightfold and 21%. Four more cases have no calculated rate. Nearly all the rates are of silanes and germanes, and none is of Mo, W, Ru, Rh or Ir, nor of an exchange between centres, a silylation, an addition to an oxo or a transfer of O.", "In 47 random cases with a rate, most of them small, a separate search from other random starts gave one over ten times higher in 1 (2%), by 300,000 times, and over ten times lower in 2.", "DFT refines only the potential's lowest saddle for a stage, unless that fails. ", "No site's model was checked against a measurement on a surface. So a small difference between two sites may be chance."], "molecules": {"HfCpCl3": {"spin": "singlet", "reacting_bonds": ["Hf–Cl 2.35 Å, order 1.10"], "charges_e": ["Hf +0.56"], "dipole_D": 4.32, "symmetry_number": 1}, "Si(OH)(OSiH3)3": {"spin": "singlet", "reacting_bonds": ["Si–O 1.63 Å, order 1.34"], "charges_e": ["Si +0.61"], "dipole_D": 0.85, "symmetry_number": 1}, "HfCp(OH)Cl2": {"spin": "singlet", "reacting_bonds": ["Hf–O 1.91 Å, order 1.13"], "charges_e": ["Hf +0.62"], "dipole_D": 4.6, "symmetry_number": 1}, "SiCl(OSiH3)3": {"spin": "singlet", "reacting_bonds": ["Si–Cl 2.06 Å, order 1.12"], "charges_e": ["Si +0.57"], "dipole_D": 0.12, "symmetry_number": 3}}, "reaction_enthalpy_at_298_K_kJ_mol": {"ωB97M-V": 38.5, "PW6B95-D3(BJ)": 41.5, "PBE0-D3(BJ)": 40.6, "r²SCAN-D4": 40.0, "CCSD(T)": 42.2, "range": "3.7 kJ/mol, 9% of their mean size", "signs": "agree"}, "of_which_zero_point_kJ_mol": -3.6, "reaction_entropy_at_298_K_J_mol_K": -4.9, "ωB97M-V_reaction_free_energy_at_1_bar_kJ_mol": {"100 °C": 40.3, "200 °C": 40.7, "300 °C": 41.0, "400 °C": 41.3}, "paths": [{"whole_spin": "singlet", "tries": 236, "path": "The lowest that one search found. A lower one may exist.", "another_search": "Those tries were in two searches, and the other's path is 0.5 powers of ten slower at 300 °C in ωB97M-V.", "stages": [{"imaginary_mode_cm-1": "302i", "enthalpy_over_the_free_reactants_at_298_K_kJ_mol": {"ωB97M-V": 20.3, "PW6B95-D3(BJ)": 12.1, "PBE0-D3(BJ)": 30.3, "r²SCAN-D4": 37.4, "range": "25.3 kJ/mol, 101% of their mean size", "signs": "agree"}, "of_which_zero_point_kJ_mol": 8.6, "entropy_at_298_K_J_mol_K": -270.4, "parting": ["Hf–Cl 2.95 Å, order 0.31", "Si–O 1.82 Å, order 0.83"], "forming": ["Hf–O 2.13 Å, order 0.54", "Si–Cl 2.16 Å, order 0.85"], "other_bonds_between_the_two": ["Hf–O 2.29 Å, order 0.33"], "charge_on_the_first_reactants_atoms_e": 0.08, "structure_Å": "Hf 0.00 0.00 0.00; C -1.41 -0.44 -1.99; H -1.52 0.37 -2.70; C -0.39 -1.43 -1.99; H 0.43 -1.49 -2.71; C -0.58 -2.26 -0.86; H 0.06 -3.09 -0.56; C -1.73 -1.81 -0.17; H -2.13 -2.22 0.75; C -2.25 -0.69 -0.86; H -3.10 -0.09 -0.57; Cl -0.05 -0.81 2.24; Cl -1.18 2.09 0.20; Cl 1.46 1.41 -2.14; O 2.00 -0.59 -0.46; H 2.57 -1.36 -0.46; Si 2.77 1.06 -0.46; O 1.68 1.32 0.80; Si 1.60 2.67 1.82; H 1.30 3.90 1.06; H 2.93 2.78 2.46; H 0.57 2.37 2.83; O 3.41 2.61 -0.46; Si 3.42 3.96 -1.39; H 2.08 4.59 -1.43; H 3.84 3.63 -2.77; H 4.39 4.90 -0.78; O 4.23 0.29 -0.45; Si 5.73 1.00 -0.39; H 6.70 -0.12 -0.42; H 5.96 1.87 -1.57; H 5.91 1.78 0.86"}], "lowest_complexes_found": [{"what": "the reactants' complex", "enthalpy_over_the_free_reactants_at_298_K_kJ_mol": {"ωB97M-V": -65.9, "PW6B95-D3(BJ)": -68.5, "PBE0-D3(BJ)": -58.7, "r²SCAN-D4": -54.2, "range": "14.3 kJ/mol, 23% of their mean size", "signs": "agree"}, "entropy_at_298_K_J_mol_K": -229.4, "parting": ["Hf–Cl 2.43 Å, order 0.87", "Si–O 1.68 Å, order 1.00"], "forming": ["Hf–O 2.30 Å, order 0.37", "Si–Cl 3.30 Å, order 0.07"], "charge_on_the_first_reactants_atoms_e": -0.06}]}], "rates": {"°C": [100, 200, 300, 400], "log10_rate_constant_cm3_per_molecule_and_s": {"ωB97M-V": [-23.3, -22.4, -21.7, -21.2], "PW6B95-D3(BJ)": [-22.1, -21.5, -21.0, -20.6], "PBE0-D3(BJ)": [-24.7, -23.5, -22.6, -22.0], "r²SCAN-D4": [-25.6, -24.2, -23.3, -22.5], "range": [3.5, 2.7, 2.3, 1.9]}, "ωB97M-V_log10_chance_per_collision": [-13.6, -12.7, -12.1, -11.6], "ωB97M-V_limited_at_300_°C_by": "a saddle", "ωB97M-V_tunnelling_factor_at_the_highest_saddle": [1.0, 1.0, 1.0, 1.0]}, "doubts": ["Some of these results are doubtful; see the notes after them."], "notes_on_the_results": {"doubts": ["The highest saddle is also held by another of the model's groups (Hf–O 2.29 Å, order 0.33). Unless that is a neighbouring group of the site itself, a surface may not offer it, so the saddle may lie too low."]}, "run_times": ["search over shapes, conformers and spins, with the learned potential OrbMol-v2, 4 runs (14 to 18 atoms): 50 to 70 s each on 4 vCPUs (AMD EPYC, Intel Xeon).", "ωB97X-D3(BJ) relaxations and vibrations, and single points in four functionals, in PySCF, 2 runs (14 to 15 atoms): 935 to 1,043 s each on 8 vCPUs (AMD EPYC).", "ωB97X-D3(BJ) relaxations and vibrations, and single points in four functionals, in PySCF, 2 runs (17 to 18 atoms): 841 to 846 s each on 16 vCPUs (AMD EPYC).", "search for a reaction's path, with the learned potential OrbMol-v2, 2 runs (32 atoms): 2,152 to 2,798 s each on 16 vCPUs (AMD EPYC).", "ωB97X-D3(BJ) saddle search and vibrations, and single points in four functionals, in PySCF, 2 runs (32 atoms): 7,539 to 20,555 s each on 32 vCPUs (AMD EPYC, Intel Xeon).", "ωB97X-D3(BJ) relaxation of a complex, its vibrations, and single points in four functionals, in PySCF, 2 runs (32 atoms): 10,076 to 13,409 s each on 32 vCPUs (AMD EPYC).", "CCSD(T) in a triple-zeta basis, and MP2 in that and a quadruple-zeta one, in PySCF, 4 runs (14 to 18 atoms): 2,123 to 5,719 s each on 32 vCPUs (AMD EPYC, Intel Xeon)."]}